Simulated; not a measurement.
{"formula": "SrPtGa3", "space_group": "Cmcm", "property": "plasma frequency and Fermi velocity", "method": {"name": "r²SCAN", "program": "The DFT code and BoltzTraP2 26.3.1", "known_error": "In our tests on 28 metals, its plasma frequencies missed the measured ones by 13% in the median and were mostly too high, most of all in the magnets Fe and FeSn, at 1.7 and 2.6 times the measured."}, "notes": ["BoltzTraP2 interpolated the bands from 440 irreducible k-points. The sums over the Fermi surface are at 300 K, without spin–orbit coupling. The plasma frequency is Drude's, unscreened. All electrons are taken to have one mean free path λ, which isn't calculated. Correlations that make electrons heavier are left out."], "caution": "The crystal's structure or ground state is in some doubt; see the notes after the results.", "structure": {"cell": {"a": 6.35, "b": 10.452, "c": 6.064}, "sites": [["Sr", "4c", 0, 0.2389, 0.25], ["Pt", "4c", 0, 0.8932, 0.25], ["Ga", "4c", 0, 0.6552, 0.25], ["Ga", "8e", 0.2702, 0, 0]], "relaxed_in": "r²SCAN", "starting_structure": "a guess, made by putting other elements into another crystal's structure, and relaxing or resizing it with learned potentials"}, "values": {"plasma_frequency_eV": 4.01, "rms_fermi_velocity_1e5_m_per_s": 6.81, "resistivity_times_mean_free_path_1e-16_ohm_m2": 22.3, "lowest_plasma_frequency_eV": 3.71, "highest_plasma_frequency_eV": 4.22, "resistivity_times_mean_free_path_along_best_axis_1e-16_ohm_m2": 21.1, "resistivity_times_mean_free_path_along_worst_axis_1e-16_ohm_m2": 25.3}, "ground_state": {"method": "r²SCAN", "program": "dft", "energy_above_hull_meV_per_atom": 0, "magnetic_order": "none"}, "notes_on_the_results": {"notes": ["The plasma frequency is 4.22 eV along c, 4.09 along a and 3.71 along b, with a root mean square of 4.01. On their own k-mesh, these sums have 0.27 states per eV and atom at the Fermi level.", "The resistivity times λ is 21.1 × 10⁻¹⁶ Ω m² along c, 21.1 along a and 25.3 along b, with a harmonic mean of 22.3.", "The remaining notes are on the crystal's structure and ground state.", "Learned potentials relaxed some other structures of this formula and put them higher, and DFT didn't calculate them, so one may still be lower."]}, "run_times": {"this_property": ["r²SCAN single point with band energies, 5 runs (10 atoms, 240 k-points): from 9 s (bands at 78 k-points) to 26 s (bands at 320 k-points) on 16 vCPUs (AMD EPYC), summing to 92 s.", "BoltzTraP2, band interpolation and Boltzmann transport, 3 runs (10 atoms, 6 bands): from 7 s (78 irreducible k-points) to 8 s (440 irreducible k-points) on 4 vCPUs (AMD EPYC), summing to 23 s.", "Together these used 26 vCPU-minutes."]}}